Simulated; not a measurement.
{"series": "Paramagnetic As on a site of O, at the charge +2, with S = 1/2", "what_changes": "the host or the site, and with them perhaps the atom that holds the spin", "about": "These values are gathered from the members' own records, and the series may have further members that aren't given here. A pair of members is compared in the methods that have both. The methods disagree on it if two put it in opposite orders, each by more than any stated margin, and it's otherwise too close to tell if one is within that margin. Signs are counted likewise. A percentage is null where the mean size is within the margin. Agreement between methods doesn't show that they're right.", "quantities": [{"quantity": "the isotropic hyperfine coupling of ⁷⁵As, in MHz", "methods_and_checks": ["These are calculated by DFT in VASP, in HSE06, a dielectric-dependent PBE0, r²SCAN and PBEsol, all at HSE06's static structure, with no spin–orbit coupling. Even in the hybrids, a small isotropic part can be off by tens of per cent or more for that reason, as each record's tests on radicals show. Each cell has one k-point. For the same spin density a coupling goes as 1/S. Against measured couplings, HSE06's median error in size was 7% for nuclei other than transition-metal guests' own, which passed our check, and 39% for those, which missed it: d³ and d⁵ ions were too small, and the d⁷ and d⁸ ions of Co, Ni and Cu too large."], "members": [{"member": "As_O(+2) in bixbyite In₂O₃", "note": "never the lowest charge", "HSE06": -39.9, "DD-PBE0": -53.5, "r²SCAN": 3.04}, {"member": "As_O(+2) in monoclinic HfO₂", "note": "on site 2 of O's 2 kinds (3 Hf at a mean 2.08 Å in the crystal); never the lowest charge", "HSE06": 188.0, "DD-PBE0": 174.0, "r²SCAN": 190.0, "PBEsol": 199.0}, {"member": "As_O(+2) in monoclinic ZrO₂", "note": "on site 2 of O's 2 kinds (3 Zr at a mean 2.09 Å in the crystal); a small coupling of Zr is rough; never the lowest charge", "HSE06": 170.0, "DD-PBE0": 155.0, "r²SCAN": 171.0, "PBEsol": 180.0}, {"member": "As_O(+2) in β-Ga₂O₃", "note": "on site 1 of O's 3 kinds (3 Ga at a mean 1.91 Å in the crystal); never the lowest charge", "HSE06": 59.5, "DD-PBE0": 49.2, "r²SCAN": 85.1}]}, {"quantity": "the net spin in the space that is nearer to the guest than to any other atom, in electrons", "methods_and_checks": ["These are calculated by DFT in VASP, in HSE06, a dielectric-dependent PBE0, r²SCAN and PBEsol, all at HSE06's static structure, with no spin–orbit coupling. Even in the hybrids, a small isotropic part can be off by tens of per cent or more for that reason, as each record's tests on radicals show. Each cell has one k-point. For the same spin density a coupling goes as 1/S. Against measured couplings, HSE06's median error in size was 7% for nuclei other than transition-metal guests' own, which passed our check, and 39% for those, which missed it: d³ and d⁵ ions were too small, and the d⁷ and d⁸ ions of Co, Ni and Cu too large."], "members": [{"member": "As_O(+2) in bixbyite In₂O₃", "note": "never the lowest charge", "HSE06": 0.598, "DD-PBE0": 0.593, "r²SCAN": 0.563, "PBEsol": 0.517}, {"member": "As_O(+2) in monoclinic HfO₂", "note": "on site 2 of O's 2 kinds (3 Hf at a mean 2.08 Å in the crystal); never the lowest charge", "HSE06": 0.518, "DD-PBE0": 0.513, "r²SCAN": 0.501, "PBEsol": 0.468}, {"member": "As_O(+2) in monoclinic ZrO₂", "note": "on site 2 of O's 2 kinds (3 Zr at a mean 2.09 Å in the crystal); a small coupling of Zr is rough; never the lowest charge", "HSE06": 0.516, "DD-PBE0": 0.509, "r²SCAN": 0.498, "PBEsol": 0.461}, {"member": "As_O(+2) in β-Ga₂O₃", "note": "on site 1 of O's 3 kinds (3 Ga at a mean 1.91 Å in the crystal); never the lowest charge", "HSE06": 0.563, "DD-PBE0": 0.565, "r²SCAN": 0.54, "PBEsol": 0.497}], "agreement": {"margin": 0.02, "all methods": {"on_each_member's_sign": {"agree": 4, "disagree": 0}, "on_each_pair's_order": {"agree": 4, "disagree": 0, "too_close_to_tell": 2}}, "DD-PBE0 against HSE06": {"on_each_member's_sign": {"agree": 4, "disagree": 0}, "on_each_pair's_order": {"agree": 5, "disagree": 0, "too_close_to_tell": 1}, "mean_difference": -0.00375, "mean_absolute_difference_as_percent_of_the_mean_size": 0.9, "mean_absolute_difference_in_changes_between_members_as_percent_of_their_mean_size": 9.3}, "r²SCAN against HSE06": {"on_each_member's_sign": {"agree": 4, "disagree": 0}, "on_each_pair's_order": {"agree": 5, "disagree": 0, "too_close_to_tell": 1}, "mean_difference": -0.0232, "mean_absolute_difference_as_percent_of_the_mean_size": 4.2, "mean_absolute_difference_in_changes_between_members_as_percent_of_their_mean_size": 20.3}, "PBEsol against HSE06": {"on_each_member's_sign": {"agree": 4, "disagree": 0}, "on_each_pair's_order": {"agree": 4, "disagree": 0, "too_close_to_tell": 2}, "mean_difference": -0.063, "mean_absolute_difference_as_percent_of_the_mean_size": 11.5, "mean_absolute_difference_in_changes_between_members_as_percent_of_their_mean_size": 35.7}}}]}